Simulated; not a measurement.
{"series": "Paramagnetic pairs with a vacancy of O in rock-salt MgO, at the charge +1", "what_changes": "its partner (a small v is a vacancy)", "about": "These values are gathered from the members' own records, and the series may have further members that aren't given here. A pair of members is compared in the methods that have both. The methods disagree on it if two put it in opposite orders, each by more than any stated margin, and it's otherwise too close to tell if one is within that margin. Signs are counted likewise. A percentage is null where the mean size is within the margin. Agreement between methods doesn't show that they're right.", "quantities": [{"quantity": "the principal hyperfine coupling of ²⁵Mg, for the shell and along the axis where it's largest in HSE06, in MHz", "methods_and_checks": ["These are calculated by DFT in VASP, in HSE06, a dielectric-dependent PBE0, r²SCAN and PBEsol, all at HSE06's static structure, with no spin–orbit coupling. Even in the hybrids, a small isotropic part can be off by tens of per cent or more for that reason, as each record's tests on radicals show. Each cell has one k-point. For the same spin density a coupling goes as 1/S. Against measured couplings, HSE06's median error in size was 7% for nuclei other than transition-metal guests' own, which passed our check, and 39% for those, which missed it: d³ and d⁵ ions were too small, and the d⁷ and d⁸ ions of Co, Ni and Cu too large."], "members": [{"member": "Ti_Mg, S = 1/2", "note": "the PAW file's error in its metal's a is large", "HSE06": 3.45, "DD-PBE0": 3.4, "r²SCAN": 4.2, "PBEsol": 2.99}, {"member": "v_Mg, S = 1/2", "HSE06": 6.41, "DD-PBE0": 5.94, "r²SCAN": 5.23, "PBEsol": 3.4}, {"member": "v_O, S = 1/2", "HSE06": 18.6, "DD-PBE0": 19.9, "r²SCAN": 21.4, "PBEsol": 9.59}], "agreement": {"margin": 1.0, "all methods": {"on_each_member's_sign": {"agree": 3, "disagree": 0}, "on_each_pair's_order": {"agree": 2, "disagree": 0, "too_close_to_tell": 1}}, "DD-PBE0 against HSE06": {"on_each_member's_sign": {"agree": 3, "disagree": 0}, "on_each_pair's_order": {"agree": 3, "disagree": 0}, "mean_difference": 0.26, "mean_absolute_difference_as_percent_of_the_mean_size": 6.4, "mean_absolute_difference_in_changes_between_members_as_percent_of_their_mean_size": 11.7}, "r²SCAN against HSE06": {"on_each_member's_sign": {"agree": 3, "disagree": 0}, "on_each_pair's_order": {"agree": 3, "disagree": 0}, "mean_difference": 0.79, "mean_absolute_difference_as_percent_of_the_mean_size": 16.6, "mean_absolute_difference_in_changes_between_members_as_percent_of_their_mean_size": 26.3}, "PBEsol against HSE06": {"on_each_member's_sign": {"agree": 3, "disagree": 0}, "on_each_pair's_order": {"agree": 2, "disagree": 0, "too_close_to_tell": 1}, "mean_difference": -4.16, "mean_absolute_difference_as_percent_of_the_mean_size": 43.9, "mean_absolute_difference_in_changes_between_members_as_percent_of_their_mean_size": 56.4}}}, {"quantity": "the principal hyperfine coupling of ¹⁷O, for the shell and along the axis where it's largest in HSE06, in MHz", "methods_and_checks": ["These are calculated by DFT in VASP, in HSE06, a dielectric-dependent PBE0, r²SCAN and PBEsol, all at HSE06's static structure, with no spin–orbit coupling. Even in the hybrids, a small isotropic part can be off by tens of per cent or more for that reason, as each record's tests on radicals show. Each cell has one k-point. For the same spin density a coupling goes as 1/S. Against measured couplings, HSE06's median error in size was 7% for nuclei other than transition-metal guests' own, which passed our check, and 39% for those, which missed it: d³ and d⁵ ions were too small, and the d⁷ and d⁸ ions of Co, Ni and Cu too large."], "members": [{"member": "Ti_Mg, S = 1/2", "note": "the PAW file's error in its metal's a is large", "HSE06": -12.5, "DD-PBE0": -12.4, "r²SCAN": -19.6, "PBEsol": -12.4}, {"member": "v_Mg, S = 1/2", "HSE06": -282.0, "DD-PBE0": -304.0, "r²SCAN": -268.0, "PBEsol": -163.0}, {"member": "v_O, S = 1/2", "HSE06": -16.4, "DD-PBE0": -17.0, "r²SCAN": -18.4, "PBEsol": -14.0}], "agreement": {"margin": 1.0, "all methods": {"on_each_member's_sign": {"agree": 3, "disagree": 0}, "on_each_pair's_order": {"agree": 2, "disagree": 1}}, "DD-PBE0 against HSE06": {"on_each_member's_sign": {"agree": 3, "disagree": 0}, "on_each_pair's_order": {"agree": 3, "disagree": 0}, "mean_difference": -7.5, "mean_absolute_difference_as_percent_of_the_mean_size": 7.3, "mean_absolute_difference_in_changes_between_members_as_percent_of_their_mean_size": 8.2}, "r²SCAN against HSE06": {"on_each_member's_sign": {"agree": 3, "disagree": 0}, "on_each_pair's_order": {"agree": 2, "disagree": 1}, "mean_difference": 1.63, "mean_absolute_difference_as_percent_of_the_mean_size": 7.4, "mean_absolute_difference_in_changes_between_members_as_percent_of_their_mean_size": 7.8}, "PBEsol against HSE06": {"on_each_member's_sign": {"agree": 3, "disagree": 0}, "on_each_pair's_order": {"agree": 3, "disagree": 0}, "mean_difference": 40.5, "mean_absolute_difference_as_percent_of_the_mean_size": 39.1, "mean_absolute_difference_in_changes_between_members_as_percent_of_their_mean_size": 44.1}}}]}